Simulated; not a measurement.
{"series": "Adsorption of OHx on 4H-SiC(0001), with one OH on each top Si atom", "what_changes": "the number of H", "about": "These values are gathered from the members' own records, and the series may have further members that aren't given here. A pair of members is compared in the methods that have both. The methods disagree on it if two put it in opposite orders, each by more than any stated margin, and it's otherwise too close to tell if one is within that margin. Signs are counted likewise. A percentage is null where the mean size is within the margin. Agreement between methods doesn't show that they're right.", "quantities": [{"quantity": "adsorption energy, in eV", "methods_and_checks": ["Plane-wave PAW DFT, with one adsorbate in a periodic slab's cell. A learned potential proposed the poses, r²SCAN+rVV10 relaxed the best, and the other functionals took its lowest structure, which they relaxed again on metals and left as it was elsewhere, so another form may be lower in them. Each value is for the lowest structure found in which the adsorbate stays whole, counted from the clean slab and the free adsorbate, and is negative for binding. A member that reacted in every start, or in effect in its lowest structure, is missing. Reactions weren't searched for and no barrier was calculated, so a member with no remark on a lower product may be only metastable too. Members can also differ in their cell, as each one's coverage shows, and unlike surfaces in their slab's thickness and in how fully they're ended."], "members": [{"member": "O", "note": "1.0 per nm²; O bonded to the surface's O at 1.47 Å, hydrogen-bonded; the search also met a lower product of a reaction, at -1.50 eV in r²SCAN+rVV10; its class is unchecked against measurements", "r²SCAN+rVV10": -0.46, "rev-vdW-DF2": -0.91, "RPBE-D3": -0.51, "HSE06-D3": -0.31, "ωB97M-V": -0.32}, {"member": "OH", "note": "1.0 per nm²; hydrogen-bonded; on a denser k-mesh than usual; this state may have a partly filled band, so its energy may depend more than usual on the coverage; the search also met a lower product of a reaction, at -0.65 eV in r²SCAN+rVV10; that product may have a partly filled band, so its energy may depend more than usual on the coverage; its class is unchecked against measurements; its own record has a doubt", "r²SCAN+rVV10": -0.51, "rev-vdW-DF2": -0.89, "RPBE-D3": -0.5}, {"member": "H2O", "note": "1.0 per nm²; hydrogen-bonded; its class is unchecked against measurements", "r²SCAN+rVV10": -0.48, "rev-vdW-DF2": -0.43, "RPBE-D3": -0.33, "HSE06-D3": -0.44, "ωB97M-V": -0.4}], "agreement": {"margin": 0.05, "all methods": {"on_each_member's_sign": {"agree": 3, "disagree": 0}, "on_each_pair's_order": {"agree": 0, "disagree": 1, "too_close_to_tell": 2}}, "rev-vdW-DF2 against r²SCAN+rVV10": {"on_each_member's_sign": {"agree": 3, "disagree": 0}, "on_each_pair's_order": {"agree": 0, "disagree": 0, "too_close_to_tell": 3}, "mean_difference": -0.26, "mean_absolute_difference_as_percent_of_the_mean_size": 60.7, "mean_absolute_difference_in_changes_between_members_as_percent_of_their_mean_size": null}, "RPBE-D3 against r²SCAN+rVV10": {"on_each_member's_sign": {"agree": 3, "disagree": 0}, "on_each_pair's_order": {"agree": 0, "disagree": 0, "too_close_to_tell": 3}, "mean_difference": 0.0367, "mean_absolute_difference_as_percent_of_the_mean_size": 14.5, "mean_absolute_difference_in_changes_between_members_as_percent_of_their_mean_size": null}, "HSE06-D3 against r²SCAN+rVV10": {"on_each_member's_sign": {"agree": 2, "disagree": 0}, "on_each_pair's_order": {"agree": 0, "disagree": 0, "too_close_to_tell": 1}, "mean_difference": 0.095, "mean_absolute_difference_as_percent_of_the_mean_size": 20.2, "mean_absolute_difference_in_changes_between_members_as_percent_of_their_mean_size": null}, "ωB97M-V against r²SCAN+rVV10": {"on_each_member's_sign": {"agree": 2, "disagree": 0}, "on_each_pair's_order": {"agree": 0, "disagree": 0, "too_close_to_tell": 1}, "mean_difference": 0.11, "mean_absolute_difference_as_percent_of_the_mean_size": 23.4, "mean_absolute_difference_in_changes_between_members_as_percent_of_their_mean_size": null}}}]}